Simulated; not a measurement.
{"material": "Cmcm ZrSi₂(010) on R-3m MgCN₂(01-12)", "family": "metals on semiconductors and insulators", "design": {"substrate": "MgCN2", "film": "ZrSi2", "fit": 1}, "method": "One abrupt interface between two stoichiometric slabs in vacuum, at 0 K, with the film strained to the substrate. Each crystal was relaxed beforehand in r²SCAN+rVV10 in VASP. The learned potential PET-MAD ranked its faces and endings, and with D3 chose the arrangement, and but for a ferromagnet set the film's thinning and inner displacements and each slab's far face, which DFT holds as they are. r²SCAN+rVV10 in our DFT code (PAW, 480 eV, dipole correction) relaxed up to 6 Å on each side of the interface, and the same atoms of each slab alone, for up to three pairs of endings. The values are those of the pair with the highest work of separation less what its two cuts cost in the potential. Band edges are those of the unstrained bulk crystals in HSE06, plus any spin–orbit shift from r²SCAN in VASP, lined up by the atoms' potentials in each slab's middle, and followed to the interface along any field there.", "check_against_measurements": {"summary": "The barriers were compared with published measurements on 249 pairs, whatever face was measured and with a pair's two barriers related by its measured gap, and were 0.45 eV off for electrons and 0.53 for holes (root mean square), with the largest misses on wide gaps. Their differences between two substrates under one metal beat predicting none, though for electrons only narrowly without the gaps of over 5 eV, but those between two metals on one substrate didn't: they were 0.44 eV off against 0.38, though 70% of those measured at 0.2 eV or more had the right sign. The works were compared with those of 62 pairs, mostly from liquid drops on ceramics or glass and then raised by 28% (the median by which the solid metals' calculated surface energies exceed their liquids' measured surface tensions), and were 0.76 J/m² too high on average, most of all on nitrides, SiC and diamond, and their differences were worse than predicting none (1.04 against 0.54 J/m²). The dipole is unchecked. Where two metals' barriers were calculated to differ by 0.65 eV or more, the measured difference was typically a third of that, so a ranking of metals is the calculation's, and may not hold in real contacts. The 25 electron barriers that were calculated at 0.6 eV or less, with 1.5 eV or more for holes, were 0.5 eV too low on average. About a fifth of the library was added after this comparison: most of its magnets, ordered alloys and semimetals, every crystal of over 24 atoms, and those with Pr, Nd or a noble gas. Eleven electron barriers with those metals, seven of them Cr's, were then 0.77 eV off, or 0.43 without Cr on BN, which was 2.2 eV too low. Three more were stopped unfinished.", "properties": {"electron barrier": {"bar": "missed, with an error in a change of substrate of 0.63 eV, against a bar of 0.40 and 1.31 for predicting no change", "least_change_taken_as_resolved": "0.65 eV"}, "hole barrier": {"bar": "missed, with an error in a change of substrate of 0.80 eV, against a bar of 0.40 and 1.71 for predicting no change", "least_change_taken_as_resolved": "0.8 eV"}}, "failed": {"a barrier's change between two metals on one substrate": "an error of 0.44 eV, against a bar of 0.40 and 0.38 for predicting no change", "work of separation": "an error in a change of 1.04 J/m², against a bar of 0.45 and 0.54 for predicting no change"}}, "known_limit": "Against measurements of liquid metals on crystals with a gap, this method's works of separation did worse than predicting no change. They are those of ideal, clean faces, and can be many times the measured ones, above all on diamond, SiC and nitrides. Where a line on other endings gives only their values, their warnings weren't printed. Such an ending may have a field, charge in its bands, next to no gap or rearranged atoms, as about half of those in a test of junctions did. Our DFT code often warns that a k-mesh, which is shifted off Γ, lacks the crystal's symmetry. For 107 bulk crystals with that warning, the HSE06 gaps were within 0.1 eV of VASP's. Its effect on the slabs is untested.", "warnings": ["Nothing tests whether the two crystals would react, or whether this interface could be grown. Other faces, endings or oxygen contents can give very different values."], "substrate": {"formula": "MgCN2", "space_group": "R-3m", "lattice_lengths_A": [3.243, 3.243, 14.116], "face": "(01-12)", "cells_in_the_ending": 1, "outer_planes_before_relaxing": "N, MgC at 0.5 Å, N at 0.9 Å, N at 2.6 Å", "hse06_gap_eV": 5.03, "spin_orbit_coupling_included": false, "bare_ionisation_energy_eV": 6.16, "bare_electron_affinity_eV": 1.13}, "film": {"formula": "ZrSi2", "space_group": "Cmcm", "lattice_lengths_A": [3.682, 14.811, 3.664], "face": "(010)", "cells_in_the_ending": 1, "outer_planes_before_relaxing": "Zr, Si at 0.8 Å, Si at 2.3 Å", "bare_work_function_eV": 3.44}, "fit": "6 cells of ZrSi₂(010) on 5 of MgCN₂(01-12), with [201] along [4-3-11], in 82.1 Å² and 212 atoms; the film is strained by +2.6% and −1.1% in the plane and −0.4% along its normal", "values": {"electron_barrier_eV": 1.23, "hole_barrier_eV": 3.8, "work_of_separation_J_per_m2": 1.03, "shortest_distance_across_A": 2.28, "interface_dipole_eV": 1.08}, "standard_errors": {}, "definitions": {"electron_barrier_eV": "The substrate's conduction edge less the Fermi level.", "hole_barrier_eV": "The Fermi level less the substrate's valence edge.", "work_of_separation_J_per_m2": "The energy to part the interface into two relaxed slabs, with the film still strained.", "shortest_distance_across_A": "The shortest distance between an atom of the substrate and one of the film.", "interface_dipole_eV": "How far joining raises the film's levels against the substrate's, from where a common vacuum level puts them."}, "search": ["the learned potential PET-MAD, with D3's dispersion, relaxed 30 placings of 3 pairs of endings, and has a work of separation of 1.05 J/m² for this one", "MgCN₂ ends, before relaxing and in one cell of its face, in N, MgC at 0.5 Å, N at 0.9 Å, N at 2.6 Å", "ZrSi₂ ends, before relaxing and in one cell of its face, in Zr, Si at 0.8 Å, Si at 2.3 Å"], "other_endings": ["in the same DFT with ZrSi₂ ending in Si₂, Zr at 2.1 Å, Si at 2.9 Å, which ranks 0.40 J/m² behind: electron barrier 2.62 eV, hole barrier 2.40 eV, dipole +1.66 eV and work of separation 0.64 J/m²", "in the same DFT with ZrSi₂ ending in Si, Zr at 0.8 Å, Si₂ at 2.9 Å, which ranks 0.43 J/m² behind: electron barrier 2.04 eV, hole barrier 2.99 eV, dipole +1.09 eV and work of separation 0.47 J/m²"], "bonding": "shortest distance across 2.28 Å (Zr–N, the film's atom first); contacts within 1.17 times their covalent radii and 0.7 Å of both atoms' shortest: Zr–N 7.3 per nm² at 2.28–2.54 Å, Zr–C 4.9 per nm² at 2.35–2.91 Å, Zr–Mg 1.2 per nm² at 3.21 Å", "structure": {"cell_A": [[-6.486, 5.064, 0.0], [-3.243, -10.128, 0.0], [0.0, 0.0, 44.8]], "symbols": "N Mg C N N Mg C N N Mg C N N Mg C N N Mg C N N Mg C N N Mg C N N Mg C N N Mg C N N Mg C N N Mg C N N Mg C N N Mg C N N Mg C N N Mg C N N Mg C N N Mg C N N Mg C N N Mg C N N Mg C N N Mg C N N Mg C N N Mg C N N Mg C N N Mg C N N Mg C N N Mg C N N Mg C N N Mg C N N Mg C N N Mg C N N Mg C N N Mg C N N Mg C N N Mg C N Si Si Zr Si Si Zr Si Si Zr Si Si Zr Si Si Zr Si Si Zr Si Si Zr Si Si Zr Si Si Zr Si Si Zr Si Si Zr Si Si Zr Si Si Zr Si Si Zr Si Si Zr Si Si Zr Si Si Zr Si Si Zr Si Si Zr Si Si Zr Si Si Zr Si Si Zr Si Si Zr Si Si Zr", "substrate_atoms": 140, "positions_from_the_learned_potential_A": [[-4.87, -2.59, 6.7], [-3.24, -1.28, 7.13], [-4.86, -3.75, 7.02], [-4.86, -4.93, 7.39], [-3.24, -1.51, 9.27], [-4.87, -0.12, 9.63], [-6.49, -2.65, 9.68], [-6.49, -3.8, 10.09], [-4.86, -0.48, 11.81], [-6.49, -4.15, 12.26], [-4.86, -1.62, 12.26], [-4.86, -2.76, 12.72], [-3.24, -4.51, 14.42], [-4.86, -3.11, 14.87], [-3.24, -0.58, 14.87], [-6.49, -1.72, 15.33], [-4.86, -3.47, 17.03], [-6.49, -2.08, 17.48], [-4.86, -4.61, 17.48], [-4.86, -0.68, 17.94], [-3.24, -2.45, 19.73], [-4.86, -1.04, 20.09], [-6.53, -3.55, 20.13], [-6.53, -4.71, 20.51], [-4.81, -1.45, 22.41], [-6.62, -4.95, 22.59], [-4.97, -2.55, 22.91], [-5.11, -3.68, 23.38], [-4.87, 2.48, 6.7], [-6.49, -6.35, 7.13], [-4.86, 1.31, 7.02], [-4.86, 0.13, 7.39], [-6.49, -6.57, 9.27], [-8.11, -5.18, 9.63], [-6.49, 2.41, 9.68], [-6.49, 1.26, 10.09], [-8.11, -5.55, 11.81], [-6.49, 0.91, 12.26], [-4.86, 3.44, 12.26], [-4.86, 2.3, 12.72], [-3.24, 0.56, 14.42], [-4.86, 1.95, 14.87], [-6.49, -5.65, 14.87], [-6.49, 3.34, 15.33], [-4.86, 1.59, 17.03], [-6.49, 2.99, 17.48], [-4.86, 0.46, 17.48], [-8.11, -5.75, 17.94], [-6.51, -7.45, 19.75], [-8.12, -6.05, 19.94], [-6.48, 1.5, 20.24], [-6.52, 0.37, 20.73], [-5.01, 3.77, 23.07], [-6.34, 0.1, 22.83], [-4.85, 2.56, 23.24], [-4.67, 1.35, 23.34], [-1.62, -2.59, 6.7], [-6.49, 3.78, 7.13], [-1.62, -3.75, 7.02], [-1.62, -4.93, 7.39], [-6.49, 3.56, 9.27], [-1.62, -0.12, 9.63], [-3.24, -2.65, 9.68], [-3.24, -3.8, 10.09], [-1.62, -0.48, 11.81], [-3.24, -4.15, 12.26], [-1.62, -1.62, 12.26], [-1.62, -2.76, 12.72], [-6.49, 0.56, 14.42], [-1.62, -3.11, 14.87], [-6.49, 4.48, 14.87], [-3.24, -1.72, 15.33], [-1.62, -3.47, 17.03], [-3.24, -2.08, 17.48], [-1.62, -4.61, 17.48], [-1.62, -0.68, 17.94], [-6.45, 2.62, 19.76], [-1.61, -1.01, 20.05], [-3.21, -3.56, 20.23], [-3.18, -4.69, 20.72], [-1.55, -1.23, 22.27], [-3.29, -4.92, 22.9], [-1.75, -2.29, 22.84], [-1.97, -3.35, 23.39], [-4.87, -7.65, 6.7], [-3.24, -6.35, 7.13], [-4.86, -8.81, 7.02], [-1.62, 0.13, 7.39], [-3.24, -6.57, 9.27], [-4.87, -5.18, 9.63], [-3.24, 2.41, 9.68], [-3.24, 1.26, 10.09], [-4.86, -5.55, 11.81], [-3.24, 0.91, 12.26], [-4.86, -6.69, 12.26], [-4.86, -7.82, 12.72], [-3.24, -9.57, 14.42], [-4.86, -8.18, 14.87], [-3.24, -5.65, 14.87], [-6.49, -6.79, 15.33], [-4.86, -8.53, 17.03], [-6.49, -7.14, 17.48], [-1.62, 0.46, 17.48], [-4.86, -5.75, 17.94], [-3.22, -7.45, 19.76], [-4.85, -6.05, 20.08], [-3.27, 1.53, 20.15], [-3.27, 0.38, 20.56], [-4.93, -6.3, 22.33], [-3.15, 0.08, 22.63], [-4.84, -7.42, 22.8], [-4.76, -8.55, 23.27], [-8.11, -2.59, 6.7], [-6.49, -1.28, 7.13], [-8.11, -3.75, 7.02], [-8.11, -4.93, 7.39], [-6.49, -1.51, 9.27], [-8.11, -0.12, 9.63], [-3.24, -7.72, 9.68], [-3.24, -8.87, 10.09], [-8.11, -0.48, 11.81], [-3.24, -9.22, 12.26], [-8.11, -1.62, 12.26], [-8.11, -2.76, 12.72], [-6.49, -4.51, 14.42], [-8.11, -3.11, 14.87], [-6.49, -0.58, 14.87], [-3.24, -6.79, 15.33], [-8.11, -3.47, 17.03], [-3.24, -7.14, 17.48], [-8.11, -4.61, 17.48], [-8.11, -0.68, 17.94], [-6.51, -2.39, 19.76], [-8.11, -0.95, 19.99], [-3.22, -8.61, 20.12], [-3.22, -9.78, 20.5], [-7.96, -1.12, 23.31], [-3.25, -9.91, 22.65], [-8.05, -2.33, 22.99], [-8.14, -3.48, 22.66], [-1.71, -4.45, 38.1], [-2.52, -6.97, 38.09], [-3.33, -5.29, 35.93], [-7.38, -1.07, 35.21], [-4.14, -3.6, 33.65], [-1.71, -4.44, 32.86], [-2.52, -2.76, 30.74], [-3.33, -5.29, 30.73], [-2.52, -7.0, 28.61], [-1.73, -4.46, 27.82], [-3.36, -5.36, 26.2], [-2.51, -2.85, 25.66], [-3.33, -9.52, 38.1], [-0.9, -1.91, 38.09], [-1.71, -0.23, 35.93], [-5.76, 3.99, 35.21], [-2.52, 1.47, 33.65], [-3.33, -9.51, 32.86], [-4.14, -7.82, 30.74], [-1.71, -0.23, 30.73], [-0.91, -1.91, 28.62], [-3.34, -9.53, 27.72], [-1.74, -0.31, 26.06], [-4.2, -7.93, 25.63], [-4.95, -6.14, 38.1], [-2.52, 1.47, 38.09], [-6.57, -6.98, 35.93], [-4.14, -7.82, 35.21], [-7.38, -5.29, 33.65], [-4.95, -6.13, 32.86], [-5.76, -4.44, 30.74], [-6.57, -6.98, 30.73], [-2.51, 1.46, 28.61], [-4.95, -6.13, 27.81], [-6.53, -6.91, 26.21], [-5.67, -4.33, 25.68], [-6.57, -2.77, 38.1], [-7.39, -5.29, 38.09], [-8.2, -3.6, 35.93], [-5.76, -4.45, 35.21], [-2.52, -6.98, 33.65], [-6.57, -2.75, 32.86], [-7.38, -1.07, 30.74], [-8.2, -3.6, 30.73], [-7.38, -5.27, 28.61], [-6.58, -2.75, 27.77], [-8.19, -3.64, 26.12], [-7.44, -1.09, 25.7], [-3.33, -1.08, 38.1], [-4.14, -3.6, 38.09], [-4.95, -1.92, 35.93], [-2.52, -2.76, 35.21], [-5.76, -0.22, 33.65], [-3.33, -1.07, 32.86], [-4.14, 0.62, 30.74], [-4.95, -1.92, 30.73], [-4.14, -3.59, 28.61], [-3.31, -1.05, 27.75], [-4.94, -1.82, 26.19], [-4.18, 0.72, 25.7], [-4.95, 2.3, 38.1], [-5.76, -0.22, 38.09], [-6.57, 1.46, 35.93], [-4.14, 0.62, 35.21], [-0.9, -1.91, 33.65], [-4.95, 2.31, 32.86], [-5.76, 4.0, 30.74], [-6.57, 1.46, 30.73], [-5.76, -0.22, 28.62], [-4.94, 2.33, 27.82], [-6.59, 1.44, 26.27], [-5.72, 3.97, 25.7]], "relaxed_positions_A": [[-4.87, -2.59, 6.7], [-3.24, -1.28, 7.13], [-4.86, -3.75, 7.02], [-4.86, -4.93, 7.39], [-3.24, -1.51, 9.27], [-4.87, -0.12, 9.63], [-6.49, -2.65, 9.68], [-6.49, -3.8, 10.09], [-4.86, -0.48, 11.81], [-6.49, -4.15, 12.26], [-4.86, -1.62, 12.26], [-4.86, -2.76, 12.72], [-3.24, -4.51, 14.42], [-4.86, -3.11, 14.87], [-3.24, -0.58, 14.87], [-6.49, -1.72, 15.33], [-4.86, -3.47, 17.03], [-6.49, -2.08, 17.48], [-4.86, -4.61, 17.48], [-4.86, -0.68, 17.94], [-3.24, -2.46, 19.65], [-4.87, -1.06, 20.15], [-6.54, -3.57, 20.1], [-6.54, -4.72, 20.49], [-4.84, -1.44, 22.28], [-6.66, -5.02, 22.69], [-4.98, -2.54, 22.79], [-5.1, -3.66, 23.3], [-4.87, 2.48, 6.7], [-6.49, -6.35, 7.13], [-4.86, 1.31, 7.02], [-4.86, 0.13, 7.39], [-6.49, -6.57, 9.27], [-8.11, -5.18, 9.63], [-6.49, 2.41, 9.68], [-6.49, 1.26, 10.09], [-8.11, -5.55, 11.81], [-6.49, 0.91, 12.26], [-4.86, 3.44, 12.26], [-4.86, 2.3, 12.72], [-3.24, 0.56, 14.42], [-4.86, 1.95, 14.87], [-6.49, -5.65, 14.87], [-6.49, 3.34, 15.33], [-4.86, 1.59, 17.03], [-6.49, 2.99, 17.48], [-4.86, 0.46, 17.48], [-8.11, -5.75, 17.94], [-6.5, -7.46, 19.67], [-8.12, -6.1, 20.04], [-6.49, 1.49, 20.16], [-6.53, 0.36, 20.65], [-5.07, 3.77, 23.11], [-6.34, 0.22, 22.82], [-4.9, 2.58, 23.65], [-4.64, 1.37, 23.21], [-1.62, -2.59, 6.7], [-6.49, 3.78, 7.13], [-1.62, -3.75, 7.02], [-1.62, -4.93, 7.39], [-6.49, 3.56, 9.27], [-1.62, -0.12, 9.63], [-3.24, -2.65, 9.68], [-3.24, -3.8, 10.09], [-1.62, -0.48, 11.81], [-3.24, -4.15, 12.26], [-1.62, -1.62, 12.26], [-1.62, -2.76, 12.72], [-6.49, 0.56, 14.42], [-1.62, -3.11, 14.87], [-6.49, 4.48, 14.87], [-3.24, -1.72, 15.33], [-1.62, -3.47, 17.03], [-3.24, -2.08, 17.48], [-1.62, -4.61, 17.48], [-1.62, -0.68, 17.94], [-6.46, 2.6, 19.66], [-1.62, -1.03, 20.06], [-3.21, -3.57, 20.15], [-3.18, -4.69, 20.65], [-1.56, -1.2, 22.16], [-3.31, -4.92, 22.95], [-1.73, -2.28, 22.72], [-1.89, -3.36, 23.26], [-4.87, -7.65, 6.7], [-3.24, -6.35, 7.13], [-4.86, -8.81, 7.02], [-1.62, 0.13, 7.39], [-3.24, -6.57, 9.27], [-4.87, -5.18, 9.63], [-3.24, 2.41, 9.68], [-3.24, 1.26, 10.09], [-4.86, -5.55, 11.81], [-3.24, 0.91, 12.26], [-4.86, -6.69, 12.26], [-4.86, -7.82, 12.72], [-3.24, -9.57, 14.42], [-4.86, -8.18, 14.87], [-3.24, -5.65, 14.87], [-6.49, -6.79, 15.33], [-4.86, -8.53, 17.03], [-6.49, -7.14, 17.48], [-1.62, 0.46, 17.48], [-4.86, -5.75, 17.94], [-3.23, -7.45, 19.69], [-4.86, -6.05, 20.12], [-3.26, 1.51, 20.07], [-3.26, 0.36, 20.47], [-4.93, -6.27, 22.23], [-3.17, 0.09, 22.62], [-4.83, -7.41, 22.69], [-4.74, -8.54, 23.14], [-8.11, -2.59, 6.7], [-6.49, -1.28, 7.13], [-8.11, -3.75, 7.02], [-8.11, -4.93, 7.39], [-6.49, -1.51, 9.27], [-8.11, -0.12, 9.63], [-3.24, -7.72, 9.68], [-3.24, -8.87, 10.09], [-8.11, -0.48, 11.81], [-3.24, -9.22, 12.26], [-8.11, -1.62, 12.26], [-8.11, -2.76, 12.72], [-6.49, -4.51, 14.42], [-8.11, -3.11, 14.87], [-6.49, -0.58, 14.87], [-3.24, -6.79, 15.33], [-8.11, -3.47, 17.03], [-3.24, -7.14, 17.48], [-8.11, -4.61, 17.48], [-8.11, -0.68, 17.94], [-6.53, -2.41, 19.69], [-8.11, -0.99, 20.06], [-3.22, -8.62, 20.07], [-3.22, -9.78, 20.43], [-7.97, -1.08, 23.16], [-3.23, -9.94, 22.65], [-8.04, -2.31, 22.89], [-8.14, -3.47, 22.6], [-1.64, -4.35, 38.01], [-2.45, -6.87, 38.0], [-3.26, -5.19, 35.84], [-7.32, -0.97, 35.11], [-4.08, -3.5, 33.55], [-1.64, -4.34, 32.77], [-2.45, -2.65, 30.64], [-3.26, -5.19, 30.63], [-2.45, -6.91, 28.51], [-1.68, -4.37, 27.76], [-3.29, -5.25, 26.1], [-2.43, -2.74, 25.51], [-3.26, -9.41, 38.01], [-0.83, -1.81, 38.0], [-1.64, -0.13, 35.84], [-5.7, 4.1, 35.11], [-2.45, 1.57, 33.55], [-3.26, -9.4, 32.77], [-4.07, -7.72, 30.64], [-1.64, -0.12, 30.63], [-0.83, -1.81, 28.52], [-3.32, -9.45, 27.54], [-1.68, -0.2, 25.74], [-4.13, -7.82, 25.44], [-4.89, -6.04, 38.01], [-2.45, 1.57, 38.0], [-6.51, -6.88, 35.84], [-4.08, -7.72, 35.11], [-7.32, -5.18, 33.55], [-4.89, -6.03, 32.77], [-5.7, -4.34, 30.64], [-6.51, -6.88, 30.63], [-2.44, 1.57, 28.52], [-4.86, -6.02, 27.76], [-6.43, -6.81, 26.19], [-5.64, -4.25, 25.6], [-6.51, -2.66, 38.01], [-7.32, -5.18, 38.0], [-8.13, -3.5, 35.84], [-5.7, -4.34, 35.11], [-2.45, -6.87, 33.55], [-6.51, -2.65, 32.77], [-7.32, -0.96, 30.64], [-8.13, -3.5, 30.63], [-7.33, -5.17, 28.5], [-6.51, -2.65, 27.66], [-8.14, -3.55, 26.0], [-7.35, -0.99, 25.62], [-3.26, -0.97, 38.01], [-4.08, -3.5, 38.0], [-4.89, -1.81, 35.84], [-2.45, -2.66, 35.11], [-5.7, -0.12, 33.55], [-3.26, -0.96, 32.77], [-4.07, 0.72, 30.64], [-4.89, -1.81, 30.63], [-4.07, -3.47, 28.51], [-3.21, -0.92, 27.56], [-4.86, -1.71, 26.03], [-4.2, 0.91, 25.4], [-4.89, 2.4, 38.01], [-5.7, -0.12, 38.0], [-6.51, 1.56, 35.84], [-4.08, 0.72, 35.11], [-0.83, -1.81, 33.55], [-4.89, 2.41, 32.77], [-5.7, 4.1, 30.64], [-6.51, 1.56, 30.63], [-5.68, -0.12, 28.51], [-4.87, 2.43, 27.69], [-6.56, 1.54, 26.25], [-5.59, 3.99, 25.39]], "largest_force_eV_per_A": 0.027}, "run_times": ["structure search with the learned potential PET-MAD and D3 (212 atoms): 501 s on 16 vCPUs (AMD EPYC).", "r²SCAN+rVV10 potentials and edges of a bulk crystal in our DFT code (4 atoms): 4 s on 16 vCPUs (AMD EPYC).", "HSE06 band edges of a bulk crystal in our DFT code (4 atoms): 6 s on 16 vCPUs (AMD EPYC).", "r²SCAN+rVV10 relaxation of a slab in our DFT code, 7 runs (72 to 212 atoms): 31 to 856 s each on 16 vCPUs (AMD EPYC, Intel Xeon).", "r²SCAN+rVV10 single point of a slab in our DFT code, 7 runs (72 to 212 atoms): 33 to 271 s each on 16 vCPUs (AMD EPYC, Intel Xeon)."]}